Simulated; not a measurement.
{"material": "Ia-3 La₂O₃(110) on I-42d MgGeAs₂(110)", "family": "junctions of semiconductors and insulators", "design": {"substrate": "MgGeAs2", "film": "La2O3 Ia-3", "fit": 1}, "method": "One abrupt interface between two stoichiometric slabs in vacuum, at 0 K, with the film strained to the substrate. Indices are on the axes of each space group's standard setting. Each crystal was relaxed beforehand in r²SCAN+rVV10 in VASP. The learned potential PET-MAD ranked its faces and endings, and with D3 chose the arrangement, and but for magnetic metals and some other magnets set the film's thinning and inner displacements and each slab's far face, which DFT holds as they are. r²SCAN+rVV10 in our DFT code (PAW, 480 eV, dipole correction) relaxed up to 6 Å on each side of the interface, and the same atoms of each slab alone, for up to three pairs of endings. The values are those of the pair with the highest work of separation less the cost of its two cuts, which is the potential's less what the bare slabs gain in DFT. Band edges are those of the unstrained bulk crystals in HSE06, plus any spin–orbit shift from r²SCAN in VASP, lined up by the atoms' potentials in each slab's middle, and followed to the interface along any field there.", "check_against_measurements": {"summary": "The valence offsets were compared with published measurements on 103 pairs, whatever face was measured, and the conduction offsets on 40, many of them derived from measured gaps. They were 0.91 and 0.93 eV off (root mean square). Half of the valence offsets were within 0.38 eV, but 19 missed by over 1 eV, and the worst by 3.9 eV. Sorted afterwards, those with a face that is said to be made neutral by a partly filled plane, or with a warning of a field, did no better than predicting no change, and those with a gap of over 6 eV were about 1.2 eV off. The work and the dipole are unchecked. About a fifth of the library was added after this comparison: most of its magnets, ordered alloys and semimetals, every crystal of over 24 atoms, and those with Pr, Nd or a noble gas.", "properties": {"valence offset": {"bar": "missed, with a mean error in a change of 0.92 eV, against a bar of 0.35 and 1.76 for predicting no change", "least_change_taken_as_resolved": "0.95 eV"}, "conduction offset": {"bar": "missed, with a mean error in a change of 0.70 eV, against a bar of 0.35 and 1.42 for predicting no change", "least_change_taken_as_resolved": "0.95 eV"}}}, "known_limit": "Our DFT code often warns that a k-mesh, which is shifted off Γ, lacks the crystal's symmetry. For 107 bulk crystals with that warning, the HSE06 gaps were within 0.1 eV of VASP's. Its effect on the slabs is untested.", "warnings": ["Only those faces of La₂O₃ that have small cells were tried, so it may have one of lower energy.", "Nothing tests how far the two crystals would react in time, or whether this interface could be grown. Other faces, endings or oxygen contents can give very different values."], "substrate": {"formula": "MgGeAs2", "space_group": "I-42d", "lattice_lengths_A": [5.944, 5.944, 11.071], "face": "(110)", "cells_in_the_ending": 1, "outer_planes_before_relaxing": "MgGeAs₂, MgGeAs₂ at 2.2 Å", "on_the_relaxed_bare_face": "each element's outermost atom lies at a depth of 0.0 Å for As, 0.8 Å for Mg and 0.9 Å for Ge", "hse06_gap_eV": 1.51, "r2scan_rvv10_gap_without_spin_orbit_coupling_eV": 1.25, "spin_orbit_coupling_included": true, "bare_ionisation_energy_eV": 5.35, "bare_electron_affinity_eV": 3.84}, "film": {"formula": "La2O3", "space_group": "Ia-3", "lattice_lengths_A": [11.335, 11.335, 11.335], "face": "(110)", "cells_in_the_ending": 1, "outer_planes_before_relaxing": "La₃O₄, LaO₂ at 0.4 Å, LaO₃ at 2.0 Å, La₃O₃ at 2.4 Å", "on_the_relaxed_bare_face": "each element's outermost atom lies at a depth of 0.0 Å for O and 0.0 Å for La", "note": "The lattice lengths are the unstrained crystal's, and the bare levels the strained film's.", "hse06_gap_eV": 4.91, "r2scan_rvv10_gap_without_spin_orbit_coupling_eV": 3.78, "spin_orbit_coupling_included": true, "bare_ionisation_energy_eV": 5.06, "bare_electron_affinity_eV": 0.15}, "fit": "2 cells of La₂O₃(110) on 4 of MgGeAs₂(110), with [001] along [001], in 186.1 Å² and 376 atoms; the film is strained by +4.9% and −2.3% in the plane and −0.8% along its normal", "values": {"valence_offset_eV": -2.63, "conduction_offset_eV": 0.77, "work_of_separation_J_per_m2": 1.41, "shortest_distance_across_A": 1.83, "interface_dipole_eV": -2.92, "alignment": "straddling (type I), with the lower conduction edge in MgGeAs₂ and the higher valence edge in MgGeAs₂"}, "standard_errors": {"work_of_separation_J_per_m2": 0.04, "valence_offset_eV": 0.26, "conduction_offset_eV": 0.26, "interface_dipole_eV": 0.33, "shortest_distance_across_A": 0.01}, "definitions": {"valence_offset_eV": "The film's valence edge less the substrate's.", "conduction_offset_eV": "The film's conduction edge less the substrate's.", "work_of_separation_J_per_m2": "The energy to part the interface into two relaxed slabs, with the film still strained.", "shortest_distance_across_A": "The shortest distance between an atom of the substrate and one of the film.", "interface_dipole_eV": "How far joining raises the film's levels against the substrate's, from where a common vacuum level puts them.", "standard_errors": "Rough allowances for tied endings, a field in a slab, charge in r²SCAN's bands or a semimetal's gap on the k-mesh. They aren't statistical, and leave out the method's own error."}, "search": ["the learned potential PET-MAD, with D3's dispersion, relaxed 64 placings of 2 pairs of endings, and has a work of separation of 1.40 J/m² for this one", "MgGeAs₂ ends, before relaxing and in one cell of its face, in MgGeAs₂, MgGeAs₂ at 2.2 Å", "La₂O₃ ends, before relaxing and in one cell of its face, in La₃O₄, LaO₂ at 0.4 Å, LaO₃ at 2.0 Å, La₃O₃ at 2.4 Å"], "other_endings": ["in the same DFT with La₂O₃ ending in LaO₃, La₃O₃ at 0.4 Å, La₃O₄ at 2.2 Å, LaO₂ at 2.5 Å, which ranks 0.07 J/m² behind: valence offset −2.11 eV, conduction offset +1.29 eV, dipole −2.26 eV and work of separation 1.33 J/m², with a bare ionisation energy of 5.19 eV for La₂O₃ and O–Ge nearest across (its joined cell's furthest atom, of Mg, moved 0.89 Å)", "another pair of endings ties with the first, in this ranking or in the potential's alone, so its values could have come first"], "bonding": "shortest distance across 1.83 Å (O–Ge, the film's atom first); contacts within 1.17 times their covalent radii and 0.7 Å of both atoms' shortest: O–Ge 2.1 per nm² at 1.83–1.88 Å, O–Mg 2.1 per nm² at 1.94–2.00 Å, La–As 5.4 per nm² at 2.93–3.55 Å", "structure": {"cell_A": [[-8.817, 6.695, 0.0], [-10.167, -13.39, 0.0], [0.0, 0.0, 56.0]], "symbols": "As Mg Ge As As Mg Ge As As Mg Ge As As Mg Ge As As Mg Ge As As Mg Ge As As Mg Ge As As Mg Ge As As Mg Ge As As Mg Ge As As Mg Ge As As Mg Ge As As Mg Ge As As Mg Ge As As Mg Ge As As Mg Ge As As Mg Ge As As Mg Ge As As Mg Ge As As Mg Ge As As Mg Ge As As Mg Ge As As Mg Ge As As Mg Ge As As Mg Ge As As Mg Ge As As Mg Ge As As Mg Ge As As Mg Ge As As Mg Ge As As Mg Ge As As Mg Ge As As Mg Ge As As Mg Ge As As Mg Ge As As Mg Ge As As Mg Ge As As Mg Ge As As Mg Ge As As Mg Ge As As Mg Ge As As Mg Ge As As Mg Ge As As Mg Ge As O La O O La La O O La O La O O O La La O O O La O La O O La La O O La O La O O O La La O O O La O La O O La La O O La O La O O O La La O O O La O La O O La La O O La O La O O O La La O O O La O La O O La La O O La O La O O O La La O O O La O La O O La La O O La O La O O O La La O O O La O La O O La La O O La O La O O O La La O O O La O La O O La La O O La O La O O O La La O O O La O La O O La La O O La O La O O O La La O O O La O La O O La La O O La O La O O O La La O O O La", "substrate_atoms": 176, "positions_from_the_learned_potential_A": [[-9.57, -6.06, 7.36], [-9.22, -3.61, 8.13], [-13.41, -0.16, 8.23], [-6.81, -2.51, 7.73], [-6.15, -5.82, 9.74], [-10.48, 0.01, 9.76], [-12.95, -3.38, 9.85], [-10.65, -2.58, 10.02], [-7.15, -2.61, 11.87], [-5.09, -6.7, 11.99], [-9.47, -3.34, 12.0], [-9.58, -5.78, 12.06], [-10.53, -2.43, 13.98], [-12.97, -3.35, 14.09], [-10.43, -0.0, 14.09], [-6.25, -5.94, 14.19], [-9.72, -5.94, 16.08], [-9.49, -3.35, 16.19], [-13.9, -0.0, 16.19], [-7.06, -2.43, 16.29], [-6.12, -5.78, 18.19], [-10.43, -0.0, 18.29], [-12.97, -3.35, 18.29], [-10.66, -2.59, 18.39], [-7.18, -2.59, 20.29], [-13.9, -0.0, 20.39], [-9.49, -3.35, 20.39], [-9.6, -5.78, 20.5], [-10.53, -2.43, 22.39], [-12.97, -3.35, 22.49], [-10.43, -0.0, 22.49], [-6.25, -5.94, 22.6], [-9.77, -5.88, 24.43], [-9.54, -3.28, 24.69], [-13.89, -0.02, 24.57], [-7.07, -2.43, 24.66], [-6.16, -5.79, 26.5], [-10.58, 0.11, 26.8], [-12.84, -3.36, 26.65], [-10.56, -2.51, 27.03], [-6.95, -2.75, 28.67], [-11.86, -6.69, 28.84], [-9.16, -3.64, 28.75], [-9.46, -5.92, 28.76], [-11.43, 0.64, 7.36], [-11.08, 3.09, 8.13], [-6.46, -0.16, 8.23], [-8.68, 4.19, 7.73], [-8.01, 0.88, 9.74], [-3.53, 0.01, 9.76], [-6.0, -3.38, 9.85], [-3.7, -2.58, 10.02], [-9.02, 4.09, 11.87], [-6.96, -0.01, 11.99], [-11.34, 3.35, 12.0], [-11.45, 0.91, 12.06], [-3.58, -2.43, 13.98], [-6.02, -3.35, 14.09], [-3.48, -0.0, 14.09], [-8.12, 0.75, 14.19], [-11.59, 0.75, 16.08], [-11.36, 3.35, 16.19], [-6.95, -0.0, 16.19], [-8.92, 4.27, 16.29], [-7.99, 0.92, 18.19], [-3.48, -0.0, 18.29], [-6.02, -3.35, 18.29], [-3.71, -2.59, 18.39], [-9.05, 4.1, 20.29], [-6.95, -0.0, 20.39], [-11.36, 3.35, 20.39], [-11.46, 0.92, 20.5], [-3.58, -2.43, 22.39], [-6.02, -3.35, 22.49], [-3.48, -0.0, 22.49], [-8.12, 0.75, 22.6], [-11.59, 0.75, 24.49], [-2.55, -3.33, 24.61], [-6.98, -0.0, 24.61], [-8.94, 4.28, 24.66], [-8.05, 0.87, 26.62], [-3.5, 0.09, 26.68], [-5.93, -3.38, 26.59], [-3.67, -2.51, 26.84], [-8.99, 3.96, 28.66], [-5.22, -6.73, 28.74], [-11.29, 3.24, 28.75], [-11.65, 0.93, 29.01], [-4.48, 0.64, 7.36], [-4.13, 3.09, 8.13], [-18.5, -6.85, 8.23], [-11.9, -9.2, 7.73], [-11.23, -12.51, 9.74], [-15.56, -6.69, 9.76], [-7.86, 3.31, 9.85], [-5.56, 4.11, 10.02], [-12.24, -9.3, 11.87], [-0.01, -0.01, 11.99], [-14.55, -10.04, 12.0], [-4.5, 0.91, 12.06], [-15.62, -9.12, 13.98], [-7.88, 3.35, 14.09], [-15.51, -6.7, 14.09], [-1.16, 0.75, 14.19], [-4.64, 0.75, 16.08], [-4.41, 3.35, 16.19], [-8.82, 6.7, 16.19], [-12.14, -9.12, 16.29], [-11.21, -12.47, 18.19], [-15.51, -6.7, 18.29], [-7.88, 3.35, 18.29], [-5.57, 4.1, 18.39], [-12.27, -9.29, 20.29], [-8.82, 6.7, 20.39], [-4.41, 3.35, 20.39], [-4.51, 0.92, 20.5], [-15.62, -9.12, 22.39], [-7.88, 3.35, 22.49], [-15.51, -6.7, 22.49], [-1.16, 0.75, 22.6], [-4.67, 0.78, 24.47], [-14.59, -10.02, 24.61], [-10.18, -13.37, 24.63], [-12.13, -9.14, 24.71], [-11.18, -12.5, 26.72], [-15.52, -6.64, 26.66], [-7.91, 3.3, 26.62], [-5.64, 4.15, 26.8], [-12.34, -9.29, 28.76], [-6.72, -0.16, 28.66], [-4.46, 3.23, 28.7], [-4.46, 0.91, 28.91], [-16.52, -6.06, 7.36], [-16.17, -3.61, 8.13], [-11.55, -6.85, 8.23], [-13.76, -2.51, 7.73], [-13.1, -5.82, 9.74], [-8.61, -6.69, 9.76], [-11.08, -10.08, 9.85], [-8.78, -9.28, 10.02], [-14.1, -2.61, 11.87], [-12.04, -6.7, 11.99], [-16.42, -3.34, 12.0], [-16.53, -5.78, 12.06], [-8.66, -9.12, 13.98], [-11.1, -10.04, 14.09], [-8.56, -6.7, 14.09], [-13.2, -5.94, 14.19], [-16.67, -5.94, 16.08], [-16.44, -3.35, 16.19], [-12.03, -6.7, 16.19], [-14.01, -2.43, 16.29], [-13.07, -5.78, 18.19], [-8.56, -6.7, 18.29], [-11.1, -10.04, 18.29], [-8.79, -9.29, 18.39], [-14.13, -2.59, 20.29], [-12.03, -6.7, 20.39], [-16.44, -3.35, 20.39], [-16.55, -5.78, 20.5], [-8.66, -9.12, 22.39], [-11.1, -10.04, 22.49], [-8.56, -6.7, 22.49], [-13.2, -5.94, 22.6], [-16.69, -5.91, 24.47], [-7.65, -10.02, 24.65], [-12.05, -6.7, 24.61], [-13.98, -2.45, 24.7], [-13.04, -5.79, 26.63], [-8.59, -6.7, 26.54], [-11.15, -10.04, 26.75], [-8.82, -9.28, 26.91], [-14.01, -2.63, 28.62], [-18.61, -6.91, 28.76], [-16.22, -3.54, 28.66], [-16.33, -5.84, 28.94], [-6.91, -8.22, 48.64], [-18.17, -6.9, 48.57], [-9.4, -11.28, 48.57], [-13.28, -8.61, 48.37], [-15.84, -3.83, 48.39], [-11.49, -7.19, 48.37], [-9.48, -5.91, 48.28], [-4.04, 0.06, 48.13], [-13.54, -0.83, 48.22], [-16.06, -6.45, 48.07], [-8.14, -7.35, 46.86], [-12.56, -6.15, 46.68], [-0.26, 0.15, 46.63], [-10.47, -8.26, 46.64], [-10.29, -10.72, 46.52], [-5.14, -4.19, 46.58], [-12.67, -11.29, 46.44], [-7.88, -9.87, 46.39], [-5.86, -6.52, 46.42], [-2.71, -0.34, 46.32], [-6.51, -3.23, 44.79], [-11.27, -7.02, 44.69], [-8.83, -6.4, 44.72], [-13.77, -3.0, 44.61], [-13.28, -0.59, 44.52], [-8.17, 6.14, 44.51], [-13.43, -8.22, 44.44], [-9.55, -11.46, 44.34], [-15.95, -4.16, 44.34], [-1.71, -1.31, 44.25], [-5.54, -4.14, 42.76], [-12.52, -11.43, 42.69], [-10.54, -8.01, 42.69], [-5.75, -6.65, 42.6], [-8.15, -7.11, 42.56], [-3.11, -0.37, 42.55], [-7.94, -9.54, 42.52], [-7.92, -4.57, 42.42], [-14.66, -5.08, 42.42], [-10.31, -10.41, 42.35], [-11.33, -4.83, 40.85], [-13.76, -10.43, 40.77], [-4.3, -4.57, 40.76], [-9.19, -11.76, 40.67], [-11.4, -7.28, 40.57], [-15.81, -3.93, 40.57], [-13.61, -2.8, 40.47], [-8.99, -6.64, 40.38], [-9.04, -4.13, 40.37], [-11.46, -9.74, 40.28], [-3.0, -0.8, 38.79], [-8.14, -9.48, 38.72], [-5.38, -6.65, 38.72], [-14.85, -5.02, 38.62], [-5.16, -4.11, 38.58], [-10.2, -10.85, 38.58], [-7.55, -4.56, 38.54], [-12.26, -6.54, 38.45], [-0.78, 0.21, 38.44], [-7.77, -7.07, 38.37], [-11.6, -9.91, 36.88], [-15.68, -3.7, 36.8], [-3.74, 0.28, 36.78], [-9.36, -6.35, 36.7], [-8.18, 6.11, 36.6], [-13.26, -0.59, 36.6], [-9.04, -11.55, 36.5], [-4.48, -4.8, 36.41], [-11.53, -7.51, 36.39], [-6.79, -8.01, 36.31], [-10.61, -10.83, 34.76], [-7.43, -4.7, 34.73], [-14.95, -4.61, 34.71], [-0.63, 0.07, 34.6], [-3.03, -0.42, 34.66], [-8.2, -7.08, 34.64], [-12.36, -6.17, 34.64], [-2.87, 2.13, 34.51], [-10.23, -8.41, 34.52], [-5.21, -3.68, 34.47], [-6.9, -8.21, 32.91], [-18.1, -7.08, 32.78], [-9.25, -11.29, 32.8], [-13.6, -8.37, 32.74], [-15.74, -3.97, 32.54], [-11.36, -7.26, 32.65], [-9.23, -6.06, 32.63], [-3.85, -0.14, 32.48], [-13.4, -0.75, 32.44], [-15.78, -6.43, 32.4], [-8.12, -7.42, 30.97], [-12.54, -6.13, 30.64], [-0.19, 0.07, 30.63], [-10.17, -8.55, 31.29], [-10.2, -10.74, 30.67], [-5.06, -4.15, 30.76], [-12.24, -11.47, 31.44], [-7.82, -9.72, 30.36], [-5.93, -6.31, 30.55], [-2.46, -0.3, 30.68], [-6.24, 1.82, 48.64], [-8.68, -3.56, 48.57], [-8.72, -1.24, 48.57], [-12.6, 1.44, 48.37], [-6.35, -0.48, 48.39], [-10.81, 2.86, 48.37], [-8.8, 4.13, 48.28], [-13.54, -3.29, 48.13], [-4.04, 2.52, 48.22], [-6.56, -3.11, 48.07], [-7.47, 2.69, 46.86], [-3.07, -2.8, 46.68], [-9.75, -3.2, 46.63], [-9.8, 1.78, 46.64], [-9.62, -0.68, 46.52], [-14.63, -7.53, 46.58], [-12.0, -1.25, 46.44], [-7.21, 0.18, 46.39], [-5.18, 3.52, 46.42], [-12.2, -3.69, 46.32], [-16.0, -6.57, 44.79], [-10.6, 3.02, 44.69], [-8.16, 3.64, 44.72], [-4.28, 0.35, 44.61], [-3.79, 2.76, 44.52], [-8.85, -3.9, 44.51], [-3.94, -4.87, 44.44], [-8.88, -1.42, 44.34], [-6.45, -0.82, 44.34], [-11.2, -4.66, 44.25], [-15.03, -7.49, 42.76], [-11.85, -1.38, 42.69], [-9.86, 2.03, 42.69], [-5.08, 3.39, 42.6], [-7.47, 2.94, 42.56], [-12.6, -3.72, 42.55], [-7.27, 0.51, 42.52], [-7.24, 5.47, 42.42], [-5.16, -1.73, 42.42], [-9.64, -0.37, 42.35], [-1.84, -1.48, 40.85], [-13.08, -0.39, 40.77], [-13.8, -7.92, 40.76], [-8.51, -1.71, 40.67], [-10.72, 2.76, 40.57], [-6.32, -0.58, 40.57], [-4.12, 0.54, 40.47], [-8.32, 3.4, 40.38], [-8.36, 5.92, 40.37], [-10.79, 0.31, 40.28], [-12.49, -4.15, 38.79], [-7.47, 0.56, 38.72], [-4.71, 3.4, 38.72], [-5.36, -1.68, 38.62], [-14.65, -7.46, 38.58], [-9.52, -0.8, 38.58], [-17.04, -7.91, 38.54], [-2.77, -3.2, 38.45], [-10.27, -3.14, 38.44], [-7.09, 2.97, 38.37], [-10.92, 0.14, 36.88], [-6.19, -0.35, 36.8], [-13.23, -3.07, 36.78], [-8.68, 3.69, 36.7], [-8.86, -3.93, 36.6], [-3.77, 2.76, 36.6], [-8.36, -1.51, 36.5], [-13.97, -8.14, 36.41], [-10.85, 2.53, 36.39], [-6.12, 2.04, 36.31], [-9.95, -0.79, 34.78], [-16.92, -8.07, 34.76], [-5.46, -1.3, 34.74], [-10.14, -3.29, 34.62], [-12.54, -3.77, 34.64], [-7.51, 2.98, 34.62], [-2.86, -2.83, 34.63], [-12.36, -1.23, 34.5], [-9.57, 1.66, 34.52], [-14.71, -7.03, 34.48], [-6.21, 1.85, 32.86], [-8.6, -3.72, 32.82], [-8.63, -1.29, 32.85], [-4.08, -4.99, 32.74], [-6.27, -0.6, 32.57], [-10.66, 2.81, 32.65], [-8.49, 3.97, 32.57], [-13.35, -3.47, 32.42], [-3.89, 2.6, 32.45], [-6.3, -3.06, 32.35], [-7.41, 2.47, 30.91], [-3.0, -2.76, 30.41], [-9.58, -3.19, 30.49], [-9.42, 1.5, 31.43], [-9.57, -0.65, 30.7], [-14.52, -7.4, 30.77], [-11.67, -1.53, 31.28], [-7.29, 0.12, 30.5], [-5.15, 3.78, 30.33], [-11.99, -3.71, 30.62]], "relaxed_positions_A": [[-9.57, -6.06, 7.36], [-9.22, -3.61, 8.13], [-13.41, -0.16, 8.23], [-6.81, -2.51, 7.73], [-6.15, -5.82, 9.74], [-10.48, 0.01, 9.76], [-12.95, -3.38, 9.85], [-10.65, -2.58, 10.02], [-7.15, -2.61, 11.87], [-5.09, -6.7, 11.99], [-9.47, -3.34, 12.0], [-9.58, -5.78, 12.06], [-10.53, -2.43, 13.98], [-12.97, -3.35, 14.09], [-10.43, 0.0, 14.09], [-6.25, -5.94, 14.19], [-9.72, -5.94, 16.08], [-9.49, -3.35, 16.19], [-13.9, 0.0, 16.19], [-7.06, -2.43, 16.29], [-6.12, -5.78, 18.19], [-10.43, 0.0, 18.29], [-12.97, -3.35, 18.29], [-10.66, -2.59, 18.39], [-7.18, -2.59, 20.29], [-13.9, 0.0, 20.39], [-9.49, -3.35, 20.39], [-9.6, -5.78, 20.5], [-10.53, -2.43, 22.39], [-12.97, -3.35, 22.49], [-10.43, 0.0, 22.49], [-6.25, -5.94, 22.6], [-9.76, -5.89, 24.43], [-9.53, -3.27, 24.69], [-13.89, -0.02, 24.57], [-7.06, -2.44, 24.66], [-6.15, -5.79, 26.51], [-10.58, 0.1, 26.77], [-12.85, -3.36, 26.65], [-10.56, -2.51, 27.02], [-6.97, -2.73, 28.67], [-11.84, -6.72, 28.86], [-9.17, -3.65, 28.77], [-9.44, -5.94, 28.76], [-11.43, 0.64, 7.36], [-11.08, 3.09, 8.13], [-6.46, -0.16, 8.23], [-8.68, 4.19, 7.73], [-8.01, 0.88, 9.74], [-3.53, 0.01, 9.76], [-6.0, -3.38, 9.85], [-3.7, -2.58, 10.02], [-9.02, 4.09, 11.87], [-6.96, -0.01, 11.99], [-11.34, 3.35, 12.0], [-11.45, 0.91, 12.06], [-3.58, -2.43, 13.98], [-6.02, -3.35, 14.09], [-3.48, 0.0, 14.09], [-8.12, 0.75, 14.19], [-11.59, 0.75, 16.08], [-11.36, 3.35, 16.19], [-6.95, 0.0, 16.19], [-8.92, 4.27, 16.29], [-7.99, 0.92, 18.19], [-3.48, 0.0, 18.29], [-6.02, -3.35, 18.29], [-3.71, -2.59, 18.39], [-9.05, 4.1, 20.29], [-6.95, 0.0, 20.39], [-11.36, 3.35, 20.39], [-11.46, 0.92, 20.5], [-3.58, -2.43, 22.39], [-6.02, -3.35, 22.49], [-3.48, 0.0, 22.49], [-8.12, 0.75, 22.6], [-11.6, 0.76, 24.47], [-2.56, -3.33, 24.62], [-6.98, -0.02, 24.6], [-8.94, 4.28, 24.66], [-8.05, 0.86, 26.62], [-3.48, 0.06, 26.62], [-5.94, -3.38, 26.59], [-3.67, -2.53, 26.85], [-8.99, 3.96, 28.66], [-5.22, -6.75, 28.76], [-11.29, 3.21, 28.76], [-11.64, 0.91, 28.98], [-4.48, 0.64, 7.36], [-4.13, 3.09, 8.13], [-18.5, -6.85, 8.23], [-11.9, -9.2, 7.73], [-11.23, -12.51, 9.74], [-15.56, -6.69, 9.76], [-7.86, 3.31, 9.85], [-5.56, 4.11, 10.02], [-12.24, -9.3, 11.87], [-0.01, -0.01, 11.99], [-14.55, -10.04, 12.0], [-4.5, 0.91, 12.06], [-15.62, -9.12, 13.98], [-7.88, 3.35, 14.09], [-15.51, -6.7, 14.09], [-1.16, 0.75, 14.19], [-4.64, 0.75, 16.08], [-4.41, 3.35, 16.19], [-8.82, 6.7, 16.19], [-12.14, -9.12, 16.29], [-11.21, -12.47, 18.19], [-15.51, -6.7, 18.29], [-7.88, 3.35, 18.29], [-5.57, 4.1, 18.39], [-12.27, -9.29, 20.29], [-8.82, 6.7, 20.39], [-4.41, 3.35, 20.39], [-4.51, 0.92, 20.5], [-15.62, -9.12, 22.39], [-7.88, 3.35, 22.49], [-15.51, -6.7, 22.49], [-1.16, 0.75, 22.6], [-4.67, 0.78, 24.46], [-14.59, -10.01, 24.62], [-10.18, -13.37, 24.63], [-12.12, -9.13, 24.7], [-11.17, -12.51, 26.72], [-15.48, -6.68, 26.6], [-7.91, 3.29, 26.62], [-5.63, 4.12, 26.83], [-12.33, -9.31, 28.75], [-6.7, -0.14, 28.68], [-4.44, 3.18, 28.72], [-4.39, 0.86, 28.87], [-16.52, -6.06, 7.36], [-16.17, -3.61, 8.13], [-11.55, -6.85, 8.23], [-13.76, -2.51, 7.73], [-13.1, -5.82, 9.74], [-8.61, -6.69, 9.76], [-11.08, -10.08, 9.85], [-8.78, -9.28, 10.02], [-14.1, -2.61, 11.87], [-12.04, -6.7, 11.99], [-16.42, -3.34, 12.0], [-16.53, -5.78, 12.06], [-8.66, -9.12, 13.98], [-11.1, -10.04, 14.09], [-8.56, -6.7, 14.09], [-13.2, -5.94, 14.19], [-16.67, -5.94, 16.08], [-16.44, -3.35, 16.19], [-12.03, -6.7, 16.19], [-14.01, -2.43, 16.29], [-13.07, -5.78, 18.19], [-8.56, -6.7, 18.29], [-11.1, -10.04, 18.29], [-8.79, -9.29, 18.39], [-14.13, -2.59, 20.29], [-12.03, -6.7, 20.39], [-16.44, -3.35, 20.39], [-16.55, -5.78, 20.5], [-8.66, -9.12, 22.39], [-11.1, -10.04, 22.49], [-8.56, -6.7, 22.49], [-13.2, -5.94, 22.6], [-16.69, -5.91, 24.46], [-7.65, -10.01, 24.65], [-12.04, -6.7, 24.6], [-13.99, -2.44, 24.7], [-13.02, -5.79, 26.64], [-8.58, -6.72, 26.53], [-11.14, -10.05, 26.74], [-8.8, -9.29, 26.93], [-14.02, -2.64, 28.63], [-18.59, -6.91, 28.77], [-16.22, -3.58, 28.7], [-16.29, -5.89, 28.88], [-6.93, -8.2, 48.71], [-18.19, -6.88, 48.63], [-9.42, -11.26, 48.64], [-13.3, -8.58, 48.44], [-15.86, -3.81, 48.46], [-11.51, -7.16, 48.43], [-9.5, -5.89, 48.34], [-4.07, 0.08, 48.2], [-13.56, -0.81, 48.28], [-16.08, -6.43, 48.13], [-8.17, -7.33, 46.93], [-12.58, -6.12, 46.75], [-0.28, 0.17, 46.7], [-10.5, -8.24, 46.71], [-10.31, -10.7, 46.59], [-5.16, -4.16, 46.65], [-12.69, -11.27, 46.51], [-7.91, -9.84, 46.46], [-5.88, -6.5, 46.49], [-2.73, -0.32, 46.39], [-6.53, -3.2, 44.86], [-11.29, -7.0, 44.76], [-8.85, -6.38, 44.79], [-13.79, -2.98, 44.67], [-13.3, -0.57, 44.58], [-8.19, 6.16, 44.58], [-13.45, -8.2, 44.51], [-9.58, -11.44, 44.41], [-15.97, -4.14, 44.41], [-1.73, -1.29, 44.32], [-5.56, -4.12, 42.83], [-12.54, -11.4, 42.76], [-10.56, -7.99, 42.76], [-5.77, -6.63, 42.66], [-8.17, -7.08, 42.63], [-3.13, -0.35, 42.62], [-7.96, -9.51, 42.59], [-7.94, -4.55, 42.49], [-14.68, -5.06, 42.49], [-10.33, -10.39, 42.42], [-11.35, -4.8, 40.92], [-13.78, -10.41, 40.84], [-4.32, -4.55, 40.82], [-9.21, -11.73, 40.74], [-11.42, -7.26, 40.64], [-15.83, -3.91, 40.64], [-13.63, -2.78, 40.54], [-9.02, -6.62, 40.45], [-9.06, -4.11, 40.44], [-11.49, -9.71, 40.35], [-3.02, -0.78, 38.86], [-8.16, -9.46, 38.79], [-5.4, -6.62, 38.78], [-14.88, -5.0, 38.69], [-5.18, -4.09, 38.65], [-10.22, -10.82, 38.65], [-7.57, -4.54, 38.61], [-12.28, -6.52, 38.52], [-0.8, 0.23, 38.51], [-7.79, -7.05, 38.44], [-11.62, -9.88, 36.95], [-15.7, -3.68, 36.87], [-3.76, 0.3, 36.85], [-9.38, -6.33, 36.76], [-8.21, 6.13, 36.66], [-13.29, -0.56, 36.66], [-9.06, -11.53, 36.56], [-4.5, -4.77, 36.47], [-11.55, -7.49, 36.46], [-6.81, -7.98, 36.38], [-10.64, -10.82, 34.82], [-7.46, -4.68, 34.78], [-14.97, -4.61, 34.77], [-0.67, 0.07, 34.66], [-3.07, -0.39, 34.71], [-8.22, -7.05, 34.69], [-12.38, -6.15, 34.68], [-2.9, 2.15, 34.57], [-10.25, -8.39, 34.59], [-5.23, -3.67, 34.5], [-6.92, -8.18, 32.95], [-18.12, -7.05, 32.83], [-9.27, -11.28, 32.87], [-13.63, -8.36, 32.78], [-15.76, -3.94, 32.62], [-11.38, -7.24, 32.7], [-9.23, -6.04, 32.66], [-3.88, -0.13, 32.51], [-13.41, -0.75, 32.47], [-15.8, -6.41, 32.43], [-8.13, -7.43, 31.0], [-12.55, -6.16, 30.65], [-0.19, 0.09, 30.62], [-10.17, -8.56, 31.37], [-10.23, -10.74, 30.72], [-5.08, -4.16, 30.78], [-12.23, -11.5, 31.52], [-7.84, -9.75, 30.39], [-5.92, -6.32, 30.57], [-2.45, -0.32, 30.73], [-6.26, 1.84, 48.71], [-8.7, -3.53, 48.63], [-8.74, -1.21, 48.64], [-12.62, 1.46, 48.44], [-6.37, -0.46, 48.46], [-10.83, 2.88, 48.43], [-8.83, 4.15, 48.34], [-13.56, -3.27, 48.2], [-4.06, 2.54, 48.28], [-6.59, -3.08, 48.13], [-7.49, 2.72, 46.93], [-3.09, -2.78, 46.75], [-9.78, -3.18, 46.7], [-9.82, 1.81, 46.71], [-9.64, -0.66, 46.59], [-14.65, -7.51, 46.65], [-12.02, -1.23, 46.51], [-7.23, 0.2, 46.46], [-5.2, 3.54, 46.49], [-12.22, -3.67, 46.39], [-16.02, -6.55, 44.86], [-10.62, 3.05, 44.76], [-8.18, 3.66, 44.79], [-4.3, 0.37, 44.67], [-3.81, 2.78, 44.58], [-8.87, -3.88, 44.58], [-3.96, -4.85, 44.51], [-8.9, -1.4, 44.41], [-6.48, -0.79, 44.41], [-11.22, -4.64, 44.32], [-15.05, -7.47, 42.83], [-11.87, -1.36, 42.76], [-9.88, 2.05, 42.76], [-5.1, 3.41, 42.66], [-7.49, 2.96, 42.63], [-12.62, -3.69, 42.62], [-7.29, 0.53, 42.59], [-7.27, 5.49, 42.49], [-5.18, -1.71, 42.49], [-9.66, -0.35, 42.42], [-1.86, -1.46, 40.92], [-13.11, -0.37, 40.84], [-13.82, -7.9, 40.82], [-8.53, -1.69, 40.74], [-10.74, 2.78, 40.64], [-6.34, -0.56, 40.64], [-4.14, 0.57, 40.54], [-8.34, 3.42, 40.45], [-8.38, 5.94, 40.44], [-10.81, 0.33, 40.35], [-12.51, -4.13, 38.86], [-7.49, 0.59, 38.79], [-4.73, 3.42, 38.78], [-5.38, -1.65, 38.69], [-14.67, -7.44, 38.65], [-9.55, -0.78, 38.65], [-17.06, -7.89, 38.61], [-2.79, -3.17, 38.52], [-10.29, -3.11, 38.51], [-7.11, 2.99, 38.44], [-10.94, 0.16, 36.95], [-6.21, -0.33, 36.87], [-13.25, -3.05, 36.85], [-8.71, 3.71, 36.76], [-8.88, -3.91, 36.66], [-3.79, 2.78, 36.66], [-8.38, -1.49, 36.56], [-13.99, -8.12, 36.47], [-10.87, 2.55, 36.46], [-6.14, 2.06, 36.38], [-9.96, -0.77, 34.84], [-16.95, -8.05, 34.81], [-5.49, -1.28, 34.78], [-10.16, -3.28, 34.68], [-12.57, -3.74, 34.7], [-7.54, 3.0, 34.68], [-2.88, -2.8, 34.68], [-12.38, -1.2, 34.56], [-9.59, 1.68, 34.58], [-14.73, -7.02, 34.51], [-6.24, 1.88, 32.9], [-8.63, -3.71, 32.87], [-8.64, -1.27, 32.9], [-4.12, -4.98, 32.77], [-6.29, -0.59, 32.59], [-10.68, 2.84, 32.71], [-8.52, 3.99, 32.61], [-13.38, -3.46, 32.46], [-3.9, 2.6, 32.5], [-6.32, -3.05, 32.38], [-7.46, 2.49, 30.96], [-3.01, -2.79, 30.43], [-9.6, -3.19, 30.51], [-9.44, 1.49, 31.52], [-9.58, -0.64, 30.73], [-14.53, -7.41, 30.79], [-11.65, -1.55, 31.36], [-7.3, 0.17, 30.49], [-5.14, 3.74, 30.35], [-12.0, -3.72, 30.66]], "largest_force_eV_per_A": 0.042}, "run_times": ["structure search with the learned potential PET-MAD and D3 (376 atoms): 1,206 s on 16 vCPUs (AMD EPYC).", "r²SCAN+rVV10 potentials and edges of a bulk crystal in our DFT code, 2 runs (8 to 40 atoms): 6 to 14 s each on 16 vCPUs (AMD EPYC).", "HSE06 band edges of a bulk crystal in our DFT code (8 atoms): 21 s on 16 vCPUs (AMD EPYC).", "HSE06 band edges of a bulk crystal in our DFT code (40 atoms): 18 s on 60 vCPUs (AMD EPYC).", "r²SCAN+rVV10 relaxation of a slab in our DFT code, 3 runs (376 atoms): 3,250 to 4,424 s each on 60 vCPUs (Intel Xeon).", "r²SCAN+rVV10 single point of a slab in our DFT code, 2 runs (376 atoms): 1,013 to 1,425 s each on 60 vCPUs (Intel Xeon).", "r²SCAN+rVV10 relaxation of a slab in our DFT code, 3 runs (176 to 200 atoms): 547 to 803 s each on 16 vCPUs (Intel Xeon).", "r²SCAN+rVV10 single point of a slab in our DFT code, 3 runs (176 to 200 atoms): 246 to 400 s each on 16 vCPUs (Intel Xeon)."]}